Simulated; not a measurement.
{"material": "F-43m BP(110) on Pnma Sb₂S₃(100)", "family": "junctions of semiconductors and insulators", "design": {"substrate": "Sb2S3", "film": "BP", "fit": 1}, "method": "One abrupt interface between two stoichiometric slabs in vacuum, at 0 K, with the film strained to the substrate. Indices are on the axes of each space group's standard setting. Each crystal was relaxed beforehand in r²SCAN+rVV10 in VASP. The learned potential PET-MAD ranked its faces and endings, and with D3 chose the arrangement, and but for magnetic metals and some other magnets set the film's thinning and inner displacements and each slab's far face, which DFT holds as they are. r²SCAN+rVV10 in our DFT code (PAW, 480 eV, dipole correction) relaxed up to 6 Å on each side of the interface, and the same atoms of each slab alone, for up to three pairs of endings. The values are those of the pair with the highest work of separation less the cost of its two cuts, which is the potential's less what the bare slabs gain in DFT. Band edges are those of the unstrained bulk crystals in HSE06, plus any spin–orbit shift from r²SCAN in VASP, lined up by the atoms' potentials in each slab's middle, and followed to the interface along any field there.", "check_against_measurements": {"summary": "The valence offsets were compared with published measurements on 103 pairs, whatever face was measured, and the conduction offsets on 40, many of them derived from measured gaps. They were 0.91 and 0.93 eV off (root mean square). Half of the valence offsets were within 0.38 eV, but 19 missed by over 1 eV, and the worst by 3.9 eV. Sorted afterwards, those with a face that is said to be made neutral by a partly filled plane, or with a warning of a field, did no better than predicting no change, and those with a gap of over 6 eV were about 1.2 eV off. The work and the dipole are unchecked. About a fifth of the library was added after this comparison: most of its magnets, ordered alloys and semimetals, every crystal of over 24 atoms, and those with Pr, Nd or a noble gas.", "properties": {"valence offset": {"bar": "missed, with a mean error in a change of 0.92 eV, against a bar of 0.35 and 1.76 for predicting no change", "least_change_taken_as_resolved": "0.95 eV"}, "conduction offset": {"bar": "missed, with a mean error in a change of 0.70 eV, against a bar of 0.35 and 1.42 for predicting no change", "least_change_taken_as_resolved": "0.95 eV"}}}, "known_limit": "Our DFT code often warns that a k-mesh, which is shifted off Γ, lacks the crystal's symmetry. For 107 bulk crystals with that warning, the HSE06 gaps were within 0.1 eV of VASP's. Its effect on the slabs is untested.", "warnings": ["Nothing tests how far the two crystals would react in time, or whether this interface could be grown. Other faces, endings or oxygen contents can give very different values."], "caution": "Some of these results are doubtful; see the notes after them.", "substrate": {"formula": "Sb2S3", "space_group": "Pnma", "lattice_lengths_A": [11.443, 3.839, 11.22], "face": "(100)", "cells_in_the_ending": 1, "outer_planes_before_relaxing": "S, SbS at 0.8 Å, SbS at 1.9 Å, SbS at 2.8 Å", "on_the_relaxed_bare_face": "each element's outermost atom lies at a depth of 0.0 Å for S and 0.7 Å for Sb", "hse06_gap_eV": 1.78, "r2scan_rvv10_gap_without_spin_orbit_coupling_eV": 1.47, "spin_orbit_coupling_included": true, "bare_ionisation_energy_eV": 5.79, "bare_electron_affinity_eV": 4.0}, "film": {"formula": "BP", "space_group": "F-43m", "lattice_lengths_A": [4.527, 4.527, 4.527], "face": "(110)", "cells_in_the_ending": 1, "outer_planes_before_relaxing": "BP, BP at 1.6 Å", "on_the_relaxed_bare_face": "each element's outermost atom lies at a depth of 0.0 Å for P and 0.5 Å for B", "note": "The lattice lengths are the unstrained crystal's, and the bare levels the strained film's.", "hse06_gap_eV": 1.95, "r2scan_rvv10_gap_without_spin_orbit_coupling_eV": 1.38, "spin_orbit_coupling_included": false, "bare_ionisation_energy_eV": 6.05, "bare_electron_affinity_eV": 4.1}, "fit": "6 cells of BP(110) on 2 of Sb₂S₃(100), with [1-1-1] along [010], in 86.1 Å² and 248 atoms; the film is strained by +1.2% and −2.1% in the plane and +0.2% along its normal", "values": {"valence_offset_eV": -0.2, "conduction_offset_eV": -0.03, "work_of_separation_J_per_m2": 0.71, "shortest_distance_across_A": 1.94, "interface_dipole_eV": 0.07, "alignment": "between types I and II, as the two conduction edges are nearly level"}, "standard_errors": {}, "definitions": {"valence_offset_eV": "The film's valence edge less the substrate's.", "conduction_offset_eV": "The film's conduction edge less the substrate's.", "work_of_separation_J_per_m2": "The energy to part the interface into two relaxed slabs, with the film still strained.", "shortest_distance_across_A": "The shortest distance between an atom of the substrate and one of the film.", "interface_dipole_eV": "How far joining raises the film's levels against the substrate's, from where a common vacuum level puts them."}, "search": ["the learned potential PET-MAD, with D3's dispersion, relaxed 32 placings, and has a work of separation of 0.68 J/m² for this one", "Sb₂S₃ ends, before relaxing and in one cell of its face, in S, SbS at 0.8 Å, SbS at 1.9 Å, SbS at 2.8 Å", "BP ends, before relaxing and in one cell of its face, in BP, BP at 1.6 Å"], "other_endings": [], "bonding": "shortest distance across 1.94 Å (B–S, the film's atom first); contacts within 1.17 times their covalent radii and 0.7 Å of both atoms' shortest: B–S 3.5 per nm² at 1.94–1.95 Å, P–S 1.2 per nm² at 2.09 Å, B–Sb 1.2 per nm² at 2.32 Å, P–Sb 2.3 per nm² at 2.54–2.64 Å", "structure": {"cell_A": [[7.678, 0.0, 0.0], [0.0, 11.22, 0.0], [0.0, 0.0, 60.48]], "symbols": "S Sb S S Sb Sb S S Sb S S Sb S S Sb Sb S S Sb S S Sb S S Sb Sb S S Sb S S Sb S S Sb Sb S S Sb S S Sb S S Sb Sb S S Sb S S Sb S S Sb Sb S S Sb S S Sb S S Sb Sb S S Sb S S Sb S S Sb Sb S S Sb S B P B P B P B P B P B P B P B P B P B P B P B P B P B P B P B P B P B P B P B P B P B P B P B P B P B P B P B P B P B P B P B P B P B P B P B P B P B P B P B P B P B P B P B P B P B P B P B P B P B P B P B P B P B P B P B P B P B P B P B P B P B P B P B P B P B P B P B P B P B P B P B P B P B P B P B P B P B P B P B P B P B P B P B P", "substrate_atoms": 80, "positions_from_the_learned_potential_A": [[0.95, 2.08, 7.68], [2.87, 0.43, 8.36], [2.87, 4.95, 8.42], [0.96, 9.77, 9.49], [0.95, 3.83, 9.6], [2.87, 7.6, 10.35], [2.87, 1.31, 10.64], [0.95, 6.25, 11.39], [0.95, 10.8, 11.73], [2.87, 9.02, 12.4], [0.96, 3.47, 13.41], [2.88, 5.22, 14.06], [2.88, 0.68, 14.33], [0.96, 6.98, 15.18], [0.96, 1.95, 15.42], [2.88, 9.27, 16.08], [2.88, 4.24, 16.32], [0.96, 10.54, 17.17], [0.96, 6.0, 17.44], [2.88, 7.75, 18.1], [0.96, 2.14, 19.13], [2.88, 0.39, 19.78], [2.88, 4.93, 20.05], [0.96, 9.85, 20.9], [0.96, 3.66, 21.14], [2.88, 7.56, 21.8], [2.88, 1.37, 22.05], [0.96, 6.29, 22.89], [0.96, 10.83, 23.17], [2.88, 9.08, 23.82], [0.95, 3.43, 24.75], [2.72, 6.07, 26.22], [2.95, 0.66, 25.71], [1.14, 7.64, 27.51], [1.05, 1.96, 26.7], [2.52, 9.52, 28.3], [2.79, 4.19, 27.8], [1.11, 10.72, 30.0], [1.52, 5.87, 30.26], [3.93, 8.44, 30.06], [4.79, 2.08, 7.68], [6.71, 0.43, 8.36], [6.71, 4.95, 8.42], [4.79, 9.77, 9.49], [4.79, 3.83, 9.6], [6.71, 7.6, 10.35], [6.71, 1.31, 10.64], [4.79, 6.25, 11.39], [4.79, 10.8, 11.73], [6.71, 9.02, 12.4], [4.8, 3.47, 13.41], [6.72, 5.22, 14.06], [6.72, 0.68, 14.33], [4.8, 6.98, 15.18], [4.8, 1.95, 15.42], [6.72, 9.27, 16.08], [6.72, 4.24, 16.32], [4.8, 10.54, 17.17], [4.8, 6.0, 17.44], [6.72, 7.75, 18.1], [4.8, 2.14, 19.13], [6.72, 0.39, 19.78], [6.72, 4.93, 20.05], [4.8, 9.85, 20.9], [4.8, 3.66, 21.14], [6.72, 7.56, 21.8], [6.72, 1.37, 22.05], [4.8, 6.29, 22.89], [4.8, 10.83, 23.17], [6.72, 9.08, 23.82], [4.86, 3.54, 24.72], [6.73, 4.97, 25.34], [6.8, 0.46, 25.98], [4.85, 7.01, 27.07], [4.9, 1.94, 26.72], [6.05, 9.78, 29.29], [6.88, 4.11, 27.7], [4.81, 0.65, 29.18], [5.05, 5.3, 28.89], [6.7, 6.82, 30.21], [3.27, 5.04, 52.33], [1.44, 5.21, 52.8], [0.87, 4.3, 51.08], [4.06, 6.19, 51.06], [3.43, 5.23, 49.44], [1.49, 5.23, 49.46], [0.86, 4.3, 47.85], [4.05, 6.17, 47.85], [3.42, 5.23, 46.25], [1.49, 5.24, 46.25], [0.86, 4.3, 44.64], [4.05, 6.17, 44.64], [3.42, 5.23, 43.04], [1.49, 5.24, 43.04], [0.86, 4.3, 41.44], [4.05, 6.17, 41.44], [3.42, 5.23, 39.83], [1.49, 5.24, 39.83], [0.86, 4.3, 38.23], [4.05, 6.17, 38.23], [3.42, 5.24, 36.64], [1.49, 5.24, 36.64], [0.86, 4.29, 35.05], [4.04, 6.18, 35.04], [3.39, 5.24, 33.47], [1.46, 5.23, 33.47], [0.8, 4.34, 31.89], [3.96, 6.13, 31.84], [3.27, 10.65, 52.33], [1.44, 10.82, 52.8], [0.87, 9.91, 51.08], [4.06, 0.58, 51.06], [3.43, 10.84, 49.44], [1.49, 10.84, 49.46], [0.86, 9.91, 47.85], [4.05, 0.56, 47.85], [3.42, 10.84, 46.25], [1.49, 10.85, 46.25], [0.86, 9.91, 44.64], [4.05, 0.56, 44.64], [3.42, 10.84, 43.04], [1.49, 10.85, 43.04], [0.86, 9.91, 41.44], [4.05, 0.56, 41.44], [3.42, 10.84, 39.83], [1.49, 10.85, 39.83], [0.86, 9.91, 38.23], [4.05, 0.56, 38.23], [3.43, 10.85, 36.63], [1.5, 10.85, 36.62], [0.87, 9.92, 34.99], [4.06, 0.57, 35.04], [3.43, 10.84, 33.43], [1.5, 10.85, 33.34], [0.85, 9.86, 31.71], [4.05, 0.6, 31.77], [5.83, 3.17, 52.33], [4.0, 3.34, 52.8], [3.43, 2.43, 51.08], [6.62, 4.32, 51.06], [5.98, 3.36, 49.44], [4.05, 3.36, 49.46], [3.42, 2.43, 47.85], [6.61, 4.3, 47.85], [5.98, 3.36, 46.25], [4.05, 3.37, 46.25], [3.42, 2.43, 44.64], [6.61, 4.3, 44.64], [5.98, 3.36, 43.04], [4.05, 3.37, 43.04], [3.42, 2.43, 41.44], [6.61, 4.3, 41.44], [5.98, 3.36, 39.83], [4.05, 3.37, 39.83], [3.42, 2.43, 38.23], [6.61, 4.3, 38.23], [5.98, 3.37, 36.64], [4.05, 3.37, 36.64], [3.43, 2.43, 35.05], [6.61, 4.31, 35.04], [5.99, 3.39, 33.43], [4.07, 3.4, 33.45], [3.28, 2.3, 32.13], [6.56, 4.25, 31.78], [5.83, 8.78, 52.33], [4.0, 8.95, 52.8], [3.43, 8.04, 51.08], [6.62, 9.93, 51.06], [5.98, 8.97, 49.44], [4.05, 8.97, 49.46], [3.42, 8.04, 47.85], [6.61, 9.91, 47.85], [5.98, 8.97, 46.25], [4.05, 8.98, 46.25], [3.42, 8.04, 44.64], [6.61, 9.91, 44.64], [5.98, 8.97, 43.04], [4.05, 8.98, 43.04], [3.42, 8.04, 41.44], [6.61, 9.91, 41.44], [5.98, 8.97, 39.83], [4.05, 8.98, 39.83], [3.42, 8.04, 38.23], [6.61, 9.91, 38.23], [5.98, 8.98, 36.62], [4.05, 8.98, 36.63], [3.42, 8.04, 35.02], [6.62, 9.91, 35.02], [5.97, 8.95, 33.42], [4.05, 8.99, 33.42], [3.41, 8.01, 31.89], [6.59, 9.95, 31.83], [0.71, 1.3, 52.33], [6.56, 1.47, 52.8], [5.99, 0.56, 51.08], [1.51, 2.45, 51.06], [0.87, 1.49, 49.44], [6.61, 1.49, 49.46], [5.98, 0.56, 47.85], [1.49, 2.43, 47.85], [0.86, 1.49, 46.25], [6.61, 1.5, 46.25], [5.98, 0.56, 44.64], [1.49, 2.43, 44.64], [0.86, 1.49, 43.04], [6.61, 1.5, 43.04], [5.98, 0.56, 41.44], [1.49, 2.43, 41.44], [0.86, 1.49, 39.83], [6.61, 1.5, 39.83], [5.98, 0.56, 38.23], [1.49, 2.43, 38.23], [0.87, 1.49, 36.62], [6.62, 1.51, 36.64], [5.99, 0.56, 35.05], [1.5, 2.42, 35.02], [0.91, 1.51, 33.36], [6.66, 1.57, 33.46], [5.85, 0.45, 32.21], [1.48, 2.51, 31.71], [0.71, 6.91, 52.33], [6.56, 7.08, 52.8], [5.99, 6.17, 51.08], [1.51, 8.06, 51.06], [0.87, 7.1, 49.44], [6.61, 7.1, 49.46], [5.98, 6.17, 47.85], [1.49, 8.04, 47.85], [0.86, 7.1, 46.25], [6.61, 7.11, 46.25], [5.98, 6.17, 44.64], [1.49, 8.04, 44.64], [0.86, 7.1, 43.04], [6.61, 7.11, 43.04], [5.98, 6.17, 41.44], [1.49, 8.04, 41.44], [0.86, 7.1, 39.83], [6.61, 7.11, 39.83], [5.98, 6.17, 38.23], [1.49, 8.04, 38.23], [0.86, 7.11, 36.64], [6.61, 7.11, 36.63], [5.98, 6.17, 35.04], [1.48, 8.05, 35.04], [0.84, 7.09, 33.47], [6.59, 7.09, 33.41], [5.94, 6.1, 31.81], [1.5, 7.98, 31.86]], "relaxed_positions_A": [[0.95, 2.08, 7.68], [2.87, 0.43, 8.36], [2.87, 4.95, 8.42], [0.96, 9.77, 9.49], [0.95, 3.83, 9.6], [2.87, 7.6, 10.35], [2.87, 1.31, 10.64], [0.95, 6.25, 11.39], [0.95, 10.8, 11.73], [2.87, 9.02, 12.4], [0.96, 3.47, 13.41], [2.88, 5.22, 14.06], [2.88, 0.68, 14.33], [0.96, 6.98, 15.18], [0.96, 1.95, 15.42], [2.88, 9.27, 16.08], [2.88, 4.24, 16.32], [0.96, 10.54, 17.17], [0.96, 6.0, 17.44], [2.88, 7.75, 18.1], [0.96, 2.14, 19.13], [2.88, 0.39, 19.78], [2.88, 4.93, 20.05], [0.96, 9.85, 20.9], [0.96, 3.66, 21.14], [2.88, 7.56, 21.8], [2.88, 1.37, 22.05], [0.96, 6.29, 22.89], [0.96, 10.83, 23.17], [2.88, 9.08, 23.82], [0.88, 3.35, 24.78], [2.71, 6.16, 26.06], [2.86, 0.63, 25.77], [1.1, 7.72, 27.32], [0.94, 1.93, 26.78], [2.52, 9.5, 28.19], [2.81, 4.27, 27.64], [1.04, 10.65, 29.91], [1.52, 5.91, 30.2], [3.86, 8.34, 30.03], [4.79, 2.08, 7.68], [6.71, 0.43, 8.36], [6.71, 4.95, 8.42], [4.79, 9.77, 9.49], [4.79, 3.83, 9.6], [6.71, 7.6, 10.35], [6.71, 1.31, 10.64], [4.79, 6.25, 11.39], [4.79, 10.8, 11.73], [6.71, 9.02, 12.4], [4.8, 3.47, 13.41], [6.72, 5.22, 14.06], [6.72, 0.68, 14.33], [4.8, 6.98, 15.18], [4.8, 1.95, 15.42], [6.72, 9.27, 16.08], [6.72, 4.24, 16.32], [4.8, 10.54, 17.17], [4.8, 6.0, 17.44], [6.72, 7.75, 18.1], [4.8, 2.14, 19.13], [6.72, 0.39, 19.78], [6.72, 4.93, 20.05], [4.8, 9.85, 20.9], [4.8, 3.66, 21.14], [6.72, 7.56, 21.8], [6.72, 1.37, 22.05], [4.8, 6.29, 22.89], [4.8, 10.83, 23.17], [6.72, 9.08, 23.82], [4.81, 3.43, 24.71], [6.69, 4.91, 25.3], [6.67, 0.43, 26.17], [4.83, 7.1, 26.98], [4.76, 2.02, 26.73], [5.99, 9.54, 29.43], [6.83, 4.19, 27.69], [4.36, 0.49, 29.73], [4.94, 5.37, 28.8], [6.7, 6.91, 30.16], [3.3, 5.09, 52.31], [1.47, 5.25, 52.79], [0.9, 4.34, 51.06], [4.1, 6.24, 51.04], [3.46, 5.27, 49.43], [1.52, 5.28, 49.44], [0.9, 4.34, 47.84], [4.08, 6.22, 47.83], [3.46, 5.28, 46.23], [1.52, 5.28, 46.23], [0.9, 4.34, 44.63], [4.08, 6.22, 44.63], [3.46, 5.28, 43.03], [1.52, 5.28, 43.02], [0.9, 4.34, 41.42], [4.08, 6.22, 41.42], [3.46, 5.28, 39.82], [1.52, 5.28, 39.82], [0.9, 4.34, 38.22], [4.08, 6.22, 38.22], [3.45, 5.28, 36.63], [1.52, 5.28, 36.62], [0.89, 4.33, 35.04], [4.07, 6.22, 35.03], [3.42, 5.28, 33.47], [1.49, 5.26, 33.45], [0.85, 4.41, 31.84], [3.98, 6.14, 31.83], [3.3, 10.7, 52.31], [1.47, 10.86, 52.79], [0.9, 9.95, 51.06], [4.1, 0.63, 51.04], [3.46, 10.88, 49.43], [1.52, 10.89, 49.44], [0.9, 9.95, 47.84], [4.08, 0.61, 47.83], [3.46, 10.89, 46.23], [1.52, 10.89, 46.23], [0.9, 9.95, 44.63], [4.08, 0.61, 44.63], [3.46, 10.89, 43.03], [1.52, 10.89, 43.02], [0.9, 9.95, 41.42], [4.08, 0.61, 41.42], [3.46, 10.89, 39.82], [1.52, 10.89, 39.82], [0.9, 9.95, 38.22], [4.08, 0.61, 38.22], [3.46, 10.89, 36.59], [1.52, 10.89, 36.59], [0.9, 9.96, 34.96], [4.09, 0.61, 34.97], [3.44, 10.85, 33.34], [1.52, 10.87, 33.29], [0.87, 9.84, 31.66], [4.16, 0.72, 31.79], [5.86, 3.22, 52.31], [4.03, 3.38, 52.79], [3.46, 2.47, 51.06], [6.66, 4.37, 51.04], [6.02, 3.4, 49.43], [4.08, 3.41, 49.44], [3.46, 2.47, 47.84], [6.64, 4.35, 47.83], [6.02, 3.41, 46.23], [4.08, 3.41, 46.23], [3.46, 2.47, 44.63], [6.64, 4.35, 44.63], [6.02, 3.41, 43.03], [4.08, 3.41, 43.02], [3.46, 2.47, 41.42], [6.64, 4.35, 41.42], [6.02, 3.41, 39.82], [4.08, 3.41, 39.82], [3.46, 2.47, 38.22], [6.64, 4.35, 38.22], [6.01, 3.41, 36.62], [4.09, 3.41, 36.63], [3.46, 2.47, 35.03], [6.64, 4.35, 35.03], [6.02, 3.46, 33.41], [4.1, 3.46, 33.45], [3.28, 2.4, 32.11], [6.58, 4.3, 31.72], [5.86, 8.83, 52.31], [4.03, 8.99, 52.79], [3.46, 8.08, 51.06], [6.66, 9.98, 51.04], [6.02, 9.01, 49.43], [4.08, 9.02, 49.44], [3.46, 8.08, 47.84], [6.64, 9.96, 47.83], [6.02, 9.02, 46.23], [4.08, 9.02, 46.23], [3.46, 8.08, 44.63], [6.64, 9.96, 44.63], [6.02, 9.02, 43.03], [4.08, 9.02, 43.02], [3.46, 8.08, 41.42], [6.64, 9.96, 41.42], [6.02, 9.02, 39.82], [4.08, 9.02, 39.82], [3.46, 8.08, 38.22], [6.64, 9.96, 38.22], [6.02, 9.02, 36.61], [4.08, 9.02, 36.6], [3.44, 8.08, 35.01], [6.65, 9.96, 35.0], [5.99, 8.98, 33.43], [4.08, 9.01, 33.38], [3.42, 8.0, 31.88], [6.62, 9.97, 31.86], [0.74, 1.35, 52.31], [6.59, 1.51, 52.79], [6.02, 0.6, 51.06], [1.54, 2.5, 51.04], [0.9, 1.53, 49.43], [6.64, 1.54, 49.44], [6.02, 0.6, 47.84], [1.52, 2.48, 47.83], [0.9, 1.54, 46.23], [6.64, 1.54, 46.23], [6.02, 0.6, 44.63], [1.52, 2.48, 44.63], [0.9, 1.54, 43.03], [6.64, 1.54, 43.02], [6.02, 0.6, 41.42], [1.52, 2.48, 41.42], [0.9, 1.54, 39.82], [6.64, 1.54, 39.82], [6.02, 0.6, 38.22], [1.52, 2.48, 38.22], [0.9, 1.53, 36.6], [6.64, 1.54, 36.62], [6.03, 0.6, 35.01], [1.54, 2.47, 34.99], [0.98, 1.56, 33.33], [6.73, 1.64, 33.44], [5.98, 0.51, 32.18], [1.49, 2.56, 31.59], [0.74, 6.96, 52.31], [6.59, 7.12, 52.79], [6.02, 6.21, 51.06], [1.54, 8.11, 51.04], [0.9, 7.14, 49.43], [6.64, 7.15, 49.44], [6.02, 6.21, 47.84], [1.52, 8.09, 47.83], [0.9, 7.15, 46.23], [6.64, 7.15, 46.23], [6.02, 6.21, 44.63], [1.52, 8.09, 44.63], [0.9, 7.15, 43.03], [6.64, 7.15, 43.02], [6.02, 6.21, 41.42], [1.52, 8.09, 41.42], [0.9, 7.15, 39.82], [6.64, 7.15, 39.82], [6.02, 6.21, 38.22], [1.52, 8.09, 38.22], [0.89, 7.15, 36.62], [6.64, 7.15, 36.61], [6.0, 6.21, 35.02], [1.51, 8.09, 35.02], [0.87, 7.12, 33.47], [6.61, 7.12, 33.39], [5.96, 6.16, 31.8], [1.51, 7.97, 31.85]], "largest_force_eV_per_A": 0.019}, "notes_on_the_results": {"warnings": ["The joined cell has rearranged, moving an atom of Sb in Sb₂S₃ by 2.1 Å, and another search could end elsewhere.", "The crystals have begun to react or mix, and the values include that. These atoms have lost at least half of their shortest bonds to their own crystal, and are bonded to the other: 1 Sb of Sb₂S₃ (from S to B)."]}, "run_times": ["structure search with the learned potential PET-MAD and D3 (248 atoms): 728 s on 16 vCPUs (Intel Xeon).", "r²SCAN+rVV10 potentials and edges of a bulk crystal in our DFT code, 2 runs (2 to 20 atoms): 6 s each on 16 vCPUs (AMD EPYC, Intel Xeon).", "HSE06 band edges of a bulk crystal in our DFT code, 2 runs (2 to 20 atoms): 7 to 18 s each on 16 vCPUs (AMD EPYC, Intel Xeon).", "r²SCAN+rVV10 relaxation of a slab in our DFT code, 3 runs (80 to 248 atoms): 65 to 1,804 s each on 16 vCPUs (AMD EPYC, Intel Xeon).", "r²SCAN+rVV10 single point of a slab in our DFT code, 3 runs (80 to 248 atoms): 60 to 314 s each on 16 vCPUs (AMD EPYC, Intel Xeon)."]}